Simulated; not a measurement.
{"material": "amorphous Mg₄₅Si₄₀Ta₁₅ oxynitride with 8% N", "family": "silicate, aluminate and oxynitride glasses", "design": {"Al": 0, "Mg": 45, "Sr": 0, "La": 0, "Y": 0, "Sc": 0, "Ta": 15, "Ti": 0, "nitrogen": 8}, "nominal_atomic_percent": {"Mg": 17.56, "Si": 15.61, "Ta": 5.85, "O": 56.1, "N": 4.88}, "method": "One small cell of this glass, which a learned potential quenched from the melt. r²SCAN in the DFT code relaxed the atoms without spin, in a cell whose volume the potential had set, and HSE06 was run on the result. A gap lies between a cell's highest filled and lowest empty levels at Γ, so tail and defect states count. The formation energy is from the elements' crystals and O₂ and N₂ molecules, with no correction. The quench is many orders of magnitude faster than any real melt's, and the glass has no hydrogen or pores, so a deposited film may be denser or lighter. This composition may crystallise, unmix or lose nitrogen when it is really melted.", "check_against_measurements": "None of these values has been checked against measurements.", "atoms_in_the_cell": {"Mg": 14, "N": 4, "O": 44, "Si": 13, "Ta": 4}, "shows_crystalline_order": false, "formation_energy_ev_per_atom": -2.757, "r2scan_gap_ev": 3.809, "hse06_gap_ev": 4.819, "relaxation": {"converged": true, "steps": 8, "energy_change_ev": -0.186, "largest_force_left_ev_per_angstrom": 0.048}, "structure_from_the_learned_potential": {"cubic_cell_side_angstrom": 10.012, "positions_angstrom": {"Mg": [[6.66, 1.801, 5.205], [8.766, 2.152, 1.412], [0.24, 5.078, 6.401], [3.094, 1.924, 9.923], [3.186, 9.906, 7.888], [2.337, 9.631, 3.547], [0.721, 4.381, 9.546], [4.744, 9.725, 1.731], [5.153, 7.411, 9.231], [9.846, 8.47, 2.296], [7.818, 4.28, 5.546], [0.633, 8.25, 6.082], [7.458, 9.008, 9.846], [7.508, 5.86, 0.154]], "N": [[5.115, 1.141, 6.386], [2.552, 1.785, 7.42], [7.318, 5.31, 2.302], [6.149, 8.739, 5.53]], "O": [[7.197, 7.493, 8.43], [4.028, 8.216, 0.648], [1.567, 6.363, 6.143], [5.653, 5.401, 9.51], [2.494, 0.052, 9.71], [1.81, 4.206, 2.964], [1.785, 8.774, 1.948], [4.425, 3.739, 7.042], [7.335, 0.168, 7.689], [9.054, 2.768, 3.329], [6.215, 0.403, 0.592], [4.221, 9.225, 3.634], [3.991, 7.076, 5.401], [6.587, 3.481, 4.253], [8.044, 0.411, 4.705], [3.578, 2.668, 4.878], [9.873, 3.693, 1.101], [4.963, 9.016, 8.065], [8.315, 5.622, 6.888], [2.429, 8.562, 6.83], [0.024, 6.46, 2.421], [9.486, 4.842, 4.665], [3.792, 1.596, 1.8], [9.768, 7.704, 7.884], [1.719, 1.492, 3.327], [0.655, 3.724, 7.689], [9.753, 1.315, 8.012], [4.684, 4.047, 2.589], [0.424, 1.999, 5.646], [9.459, 5.901, 9.617], [7.895, 8.052, 3.373], [7.697, 2.13, 9.388], [9.272, 8.483, 0.342], [8.595, 8.051, 5.918], [0.559, 9.314, 4.413], [5.594, 7.024, 3.483], [1.654, 7.467, 9.692], [7.752, 2.621, 6.685], [5.005, 2.619, 9.481], [9.328, 0.463, 2.238], [3.673, 6.28, 7.928], [2.702, 3.978, 9.72], [6.711, 7.579, 1.045], [6.755, 2.772, 1.605]], "Si": [[2.471, 8.641, 0.512], [0.911, 2.186, 7.188], [2.939, 7.029, 6.634], [6.322, 3.978, 2.727], [8.15, 1.615, 7.862], [8.29, 7.157, 7.312], [6.899, 6.949, 2.536], [3.885, 2.277, 6.455], [7.688, 8.835, 4.815], [5.844, 9.759, 6.949], [0.048, 7.399, 9.485], [6.271, 1.977, 0.24], [4.919, 8.057, 4.527]], "Ta": [[3.17, 2.9, 3.078], [4.219, 4.518, 8.739], [9.9, 1.162, 3.958], [9.935, 4.691, 2.818]]}}, "structure_relaxed_by_dft": {"cubic_cell_side_angstrom": 10.012, "positions_angstrom": {"Mg": [[6.681, 1.795, 5.229], [8.794, 2.149, 1.42], [0.246, 5.024, 6.338], [3.091, 1.915, 9.918], [3.154, 9.889, 7.869], [2.329, 9.604, 3.578], [0.731, 4.436, 9.549], [4.678, 9.74, 1.739], [5.161, 7.391, 9.202], [9.874, 8.522, 2.298], [7.791, 4.297, 5.583], [0.629, 8.212, 6.036], [7.46, 9.008, 9.88], [7.55, 5.824, 0.143]], "N": [[5.091, 1.126, 6.355], [2.543, 1.773, 7.422], [7.401, 5.284, 2.333], [6.148, 8.736, 5.522]], "O": [[7.198, 7.501, 8.437], [4.044, 8.188, 0.635], [1.575, 6.317, 6.144], [5.674, 5.373, 9.52], [2.538, 0.046, 9.703], [1.755, 4.192, 2.897], [1.816, 8.817, 1.93], [4.479, 3.706, 7.064], [7.301, 0.18, 7.691], [9.119, 2.764, 3.314], [6.162, 0.399, 0.608], [4.215, 9.186, 3.64], [4.009, 7.059, 5.424], [6.609, 3.462, 4.263], [8.068, 0.404, 4.73], [3.532, 2.748, 4.907], [9.778, 3.759, 1.056], [4.935, 9.001, 8.041], [8.342, 5.621, 6.92], [2.413, 8.526, 6.826], [0.028, 6.496, 2.345], [9.414, 4.883, 4.624], [3.746, 1.637, 1.812], [9.773, 7.761, 7.871], [1.744, 1.487, 3.391], [0.656, 3.736, 7.707], [9.743, 1.321, 8.03], [4.7, 4.062, 2.633], [0.403, 2.033, 5.666], [9.469, 5.951, 9.583], [7.901, 8.059, 3.369], [7.69, 2.099, 9.42], [9.291, 8.536, 0.329], [8.593, 8.007, 5.896], [0.565, 9.28, 4.388], [5.609, 6.99, 3.474], [1.659, 7.491, 9.665], [7.726, 2.637, 6.721], [5.001, 2.631, 9.5], [9.332, 0.458, 2.243], [3.67, 6.247, 7.94], [2.722, 3.966, 9.711], [6.764, 7.525, 1.049], [6.753, 2.761, 1.631]], "Si": [[2.494, 8.632, 0.5], [0.901, 2.204, 7.192], [2.935, 7.001, 6.638], [6.335, 3.982, 2.749], [8.14, 1.613, 7.878], [8.311, 7.162, 7.323], [6.932, 6.926, 2.549], [3.869, 2.268, 6.452], [7.694, 8.833, 4.818], [5.823, 9.755, 6.938], [0.052, 7.447, 9.47], [6.254, 1.977, 0.265], [4.93, 8.024, 4.525]], "Ta": [[3.139, 2.949, 3.091], [4.242, 4.495, 8.739], [9.916, 1.18, 3.94], [9.851, 4.752, 2.778]]}}, "run_times": ["a learned potential's quench at 7 K/ps in LAMMPS, 4 melts to a run, 4 runs (397 to 400 atoms): 2,843 to 4,220 s each on 4 vCPUs (AMD EPYC, Intel Xeon).", "a learned potential's quench of 6 small cells in LAMMPS (79 atoms): 208 s on 4 vCPUs (AMD EPYC).", "r²SCAN relaxation, 6 runs (79 to 82 atoms): 35 to 83 s each on 16 vCPUs (Intel Xeon).", "r²SCAN single point, 6 runs (79 to 82 atoms): 5 to 14 s each on 16 vCPUs (AMD EPYC, Intel Xeon).", "HSE06 single point, 6 runs (79 to 82 atoms): 20 to 41 s each on 16 vCPUs (Intel Xeon)."]}